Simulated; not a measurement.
{"formula": "FrAu3Se2", "space_group": "P-3m1", "property": "effective masses", "method": {"name": "r²SCAN+rVV10 without spin–orbit coupling or phonons, as the bare bands' conductivity masses, averaged over each edge's carriers at 300 K", "program": "The DFT code and BoltzTraP2 26.3.1", "known_error": "In our tests against HSE06 with spin–orbit coupling, r²SCAN's mean masses were 8% off for the electrons of 12 semiconductors and 13% off for the holes of nine, which were mostly too light."}, "notes": ["A carrier's mass is the harmonic mean over directions.", "The distance to the next band is the least at one k-point, among the states within 0.1 eV of the edge.", "Spin–orbit coupling on its heavy atoms can change the masses markedly.", "Spin–orbit coupling splits a degenerate valence top, and can make the holes' density-of-states mass lighter.", "The remaining notes are on the crystal's structure and ground state.", "Nearly all the compounds of Fr from which the hull is built are copies of like elements' compounds, so a missing competing phase is likelier than usual.", "The gap in r²SCAN+rVV10 is typically 20 to 30% too narrow, by our tests.", "With spin–orbit coupling a gap in r²SCAN+rVV10 is usually too narrow, so it needn't be nearer the real one than the gap without."], "structure": {"cell": {"a": 6.397, "c": 5.076}, "sites": [["Fr", "1a", 0, 0, 0], ["Au", "3f", 0.5, 0, 0.5], ["Se", "2d", "1/3", "2/3", 0.1839]], "relaxed_in": "r²SCAN+rVV10", "starting_structure": "a guess, made by putting other elements into another crystal's structure, with its cell estimated from like compounds, by learned potentials and a fit to DFT's volumes"}, "values": {"electron_mass_mₑ": 0.32, "electron_density_of_states_mass_mₑ": 0.66, "effective_density_of_conduction_states_at_300_K_per_cm3": 1.3e+19, "conduction_bottom_at": "M", "distance_to_the_next_conduction_band_eV": 0.83, "hole_mass_mₑ": 0.7, "hole_masses_by_direction_mₑ": {"in the ab plane": 0.57, "along c": 1.3}, "hole_density_of_states_mass_mₑ": 1.3, "effective_density_of_valence_states_at_300_K_per_cm3": 3.6e+19, "valence_top_at": "A", "distance_to_the_next_valence_band_eV": 0.0}, "ground_state": {"method": "r²SCAN+rVV10", "program": "dft", "energy_above_hull_meV_per_atom": 0, "magnetic_order": "none"}, "notes_on_the_results": {"notes": ["Two bands meet at the valence top, to within 5 meV."]}, "run_times": {"this_property": ["r²SCAN+rVV10 single point with band energies, 2 runs (6 atoms, 60 k-points): 13 s (bands at 51 k-points) and 19 s (bands at 98 k-points) on 4 vCPUs (Intel Xeon).", "r²SCAN+rVV10 single point with band energies, 4 runs (6 atoms, 60 k-points): from 20 s to 24 s (both of those: bands at 320 k-points) on 16 vCPUs (Intel Xeon), summing to 87 s.", "BoltzTraP2, band interpolation and Boltzmann transport (6 atoms, 4 bands, 548 irreducible k-points): 26 s on 4 vCPUs (Intel Xeon).", "Together these used 27 vCPU-minutes."]}}